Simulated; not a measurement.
{"formula": "V15Rh", "space_group": "Pm-3m", "property": "orbital make-up of the electronic states", "method": {"name": "r²SCAN, with Löwdin's projections of the states", "program": "our DFT code", "known_error": "In our tests on 61 crystals, our DFT code and VASP agreed within 0.05 eV on a centre and 1 point on a share nine times in ten, but another choice of orbitals often changes a share by 10 to 60% of itself, and typically moves a centre by 0.1 eV, or by 0.3 for an early metal's d and 0.7 for a metal's p."}, "notes": ["Our DFT code projects the states on free atoms' orbitals, made orthogonal by Löwdin's method, and our own script averages over energy, so counts and shares are approximate.", "A shell's centre is the mean energy of the middle 80% of its filled states, over all its element's atoms, and its marks are the means around their 10% and 90% points. Its count includes its share of the bonds, so a formally empty shell has one too.", "Energies are from the Fermi level, and states are counted down to −12 eV, or −17 for V 3d. A shell may have gaps between its marks, so its centre is a mean and needn't be a level. Weight in a distant band can pull a mark far out, and the centre too.", "Densities of states are of both spins, and are converged to about 5%, except beside narrow peaks and in dips. Those at the Fermi level are averaged over about 0.1 eV, so beside a steep edge they take in its tail.", "The rest of the states lies in shells that aren't named, such as most elements' outer s, or in no orbital, as between the atoms. Most metals' empty p shells aren't projected on, so their neighbours' counts and shares take in part of that weight.", "The remaining notes are on the crystal's structure and ground state.", "r²SCAN can give a metal moments that are too large, or that the real one lacks, and can choose the wrong order."], "caution": "The crystal's structure or ground state is in some doubt; see the notes after the results.", "structure": {"cell": {"a": 5.965}, "sites": [["V", "1a", 0, 0, 0], ["V", "3c", 0, 0.5, 0.5], ["V", "3d", 0.5, 0, 0], ["V", "8g", 0.2481, 0.2481, 0.2481], ["Rh", "1b", 0.5, 0.5, 0.5]], "relaxed_in": "r²SCAN", "starting_structure": "a guess, made by putting other elements into another crystal's structure, and relaxing or resizing it with learned potentials"}, "values": {"filled_shells": {"V 3d": {"electrons_per_atom": 4.0, "centre_eV": -1.39, "lower_mark_eV": -3.1, "upper_mark_eV": -0.3}, "Rh 4d": {"electrons_per_atom": 8.2, "centre_eV": -3.62, "lower_mark_eV": -4.3, "upper_mark_eV": -1.7}}, "states_at_the_fermi_level_per_eV_per_atom": 1.35, "mean_states_per_eV_per_atom_in_ranges_from_the_fermi_level": {"−1.5 to 0 eV": 1.69, "−0.3 to 0 eV": 1.6, "0 to 0.3 eV": 1.09, "0 to 1.5 eV": 0.81}, "shares_at_the_fermi_level_percent": {"V 3d": 86, "Rh 4d": 1, "the rest": 13}, "states_at_the_fermi_level_per_eV_per_atom_of_its_element": {"V 3d": 1.24, "Rh 4d": 0.29}}, "ground_state": {"method": "r²SCAN", "program": "our DFT code", "energy_above_hull_meV_per_atom": 0, "magnetic_order": "ferromagnetic", "kind_of_order_is_decided_in_this_method": false}, "notes_on_the_results": {"notes": ["Within 1.5 eV of the Fermi level the density of states, per eV and atom and averaged over about 0.1 eV, is highest (1.85) at −1.05 eV. It stays above half of that from −1.53 to +0.28 eV, which reaches beyond those 1.5 eV. Within 1.5 eV of the Fermi level it is lowest (0.52) at +0.60 eV.", "The remaining notes are on the crystal's structure and ground state.", "The magnetic order is undecided, since the lowest states are too close to rank with confidence."]}, "run_times": {"this_property": ["Our DFT code, r²SCAN single point with density of states (16 atoms, 6×6×6 k-mesh, 11×11×11 k-mesh for the density of states, spin-polarised): 35 s on 16 vCPUs (AMD EPYC)."]}}